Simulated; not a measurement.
{"material": "Cmcm BaPd(010) on F-43m CdTe(110)", "family": "metals on semiconductors and insulators", "design": {"substrate": "CdTe", "film": "BaPd", "fit": 1}, "method": "One abrupt interface between two stoichiometric slabs in vacuum, at 0 K, with the film strained to the substrate. Each crystal was relaxed beforehand in r²SCAN+rVV10 in VASP. The learned potential PET-MAD ranked its faces and endings, and with D3 chose the arrangement, and but for a ferromagnet set the film's thinning and inner displacements and each slab's far face, which DFT holds as they are. r²SCAN+rVV10 in our DFT code (PAW, 480 eV, dipole correction) relaxed up to 6 Å on each side of the interface, and the same atoms of each slab alone, for up to three pairs of endings. The values are those of the pair with the highest work of separation less what its two cuts cost in the potential. Band edges are those of the unstrained bulk crystals in HSE06, plus any spin–orbit shift from r²SCAN in VASP, lined up by the atoms' potentials in each slab's middle, and followed to the interface along any field there.", "check_against_measurements": {"summary": "The barriers were compared with published measurements on 249 pairs, whatever face was measured and with a pair's two barriers related by its measured gap, and were 0.45 eV off for electrons and 0.53 for holes (root mean square), with the largest misses on wide gaps. Their differences between two substrates under one metal beat predicting none, though for electrons only narrowly without the gaps of over 5 eV, but those between two metals on one substrate didn't: they were 0.44 eV off against 0.38, though 70% of those measured at 0.2 eV or more had the right sign. The works were compared with those of 62 pairs, mostly from liquid drops on ceramics or glass and then raised by 28% (the median by which the solid metals' calculated surface energies exceed their liquids' measured surface tensions), and were 0.76 J/m² too high on average, most of all on nitrides, SiC and diamond, and their differences were worse than predicting none (1.04 against 0.54 J/m²). The dipole is unchecked. Where two metals' barriers were calculated to differ by 0.65 eV or more, the measured difference was typically a third of that, so a ranking of metals is the calculation's, and may not hold in real contacts. The 25 electron barriers that were calculated at 0.6 eV or less, with 1.5 eV or more for holes, were 0.5 eV too low on average. About a fifth of the library was added after this comparison: most of its magnets, ordered alloys and semimetals, every crystal of over 24 atoms, and those with Pr, Nd or a noble gas. Eleven electron barriers with those metals, seven of them Cr's, were then 0.77 eV off, or 0.43 without Cr on BN, which was 2.2 eV too low. Three more were stopped unfinished.", "properties": {"electron barrier": {"bar": "missed, with an error in a change of substrate of 0.63 eV, against a bar of 0.40 and 1.31 for predicting no change", "least_change_taken_as_resolved": "0.65 eV"}, "hole barrier": {"bar": "missed, with an error in a change of substrate of 0.80 eV, against a bar of 0.40 and 1.71 for predicting no change", "least_change_taken_as_resolved": "0.8 eV"}}, "failed": {"a barrier's change between two metals on one substrate": "an error of 0.44 eV, against a bar of 0.40 and 0.38 for predicting no change", "work of separation": "an error in a change of 1.04 J/m², against a bar of 0.45 and 0.54 for predicting no change"}}, "warnings": ["Nothing tests whether the two crystals would react, or whether this interface could be grown. Other faces, endings or oxygen contents can give very different values."], "caution": "Some of these results are doubtful; see the notes after them.", "substrate": {"formula": "CdTe", "space_group": "F-43m", "lattice_lengths_A": [6.527, 6.527, 6.527], "face": "(110)", "cells_in_the_ending": 1, "outer_planes_before_relaxing": "CdTe, CdTe at 2.3 Å", "hse06_gap_eV": 1.29, "spin_orbit_coupling_included": true, "bare_ionisation_energy_eV": 5.45, "bare_electron_affinity_eV": 4.16}, "film": {"formula": "BaPd", "space_group": "Cmcm", "lattice_lengths_A": [4.395, 11.812, 4.611], "face": "(010)", "cells_in_the_ending": 1, "outer_planes_before_relaxing": "Ba, Pd at 0.8 Å, Pd at 2.5 Å", "bare_work_function_eV": 2.13}, "fit": "3 cells of BaPd(010) on 2 of CdTe(110), with [001] along [1-10], in 60.2 Å² and 64 atoms; the film is strained by +0.1% and −1.0% in the plane and +0.7% along its normal", "values": {"electron_barrier_eV": 0.23, "hole_barrier_eV": 1.06, "work_of_separation_J_per_m2": 1.18, "shortest_distance_across_A": 2.65, "interface_dipole_eV": -2.26}, "standard_errors": {"electron_barrier_eV": 0.2, "hole_barrier_eV": 0.2}, "definitions": {"electron_barrier_eV": "The substrate's conduction edge less the Fermi level.", "hole_barrier_eV": "The Fermi level less the substrate's valence edge.", "work_of_separation_J_per_m2": "The energy to part the interface into two relaxed slabs, with the film still strained.", "shortest_distance_across_A": "The shortest distance between an atom of the substrate and one of the film.", "interface_dipole_eV": "How far joining raises the film's levels against the substrate's, from where a common vacuum level puts them.", "standard_errors": "Rough allowances for tied endings, a field in a slab or charge in r²SCAN's bands. They aren't statistical, and leave out the method's own error."}, "search": ["the learned potential PET-MAD, with D3's dispersion, relaxed 32 placings, and has a work of separation of 1.25 J/m² for this one", "CdTe ends, before relaxing and in one cell of its face, in CdTe, CdTe at 2.3 Å", "BaPd ends, before relaxing and in one cell of its face, in Ba, Pd at 0.8 Å, Pd at 2.5 Å"], "other_endings": [], "bonding": "shortest distance across 2.65 Å (Pd–Te, the film's atom first); contacts within 1.17 times their covalent radii and 0.7 Å of both atoms' shortest: Pd–Te 3.3 per nm² at 2.65–2.72 Å, Pd–Cd 1.7 per nm² at 2.72 Å, Ba–Cd 1.7 per nm² at 3.48 Å, Ba–Te 3.3 per nm² at 3.85–3.93 Å", "structure": {"cell_A": [[4.615, 0.0, 0.0], [0.0, 13.054, 0.0], [0.0, 0.0, 46.08]], "symbols": "Cd Te Cd Te Cd Te Cd Te Cd Te Cd Te Cd Te Cd Te Cd Te Cd Te Cd Te Cd Te Cd Te Cd Te Cd Te Cd Te Cd Te Cd Te Cd Te Cd Te Ba Pd Pd Ba Ba Pd Pd Ba Ba Pd Pd Ba Ba Pd Pd Ba Ba Pd Pd Ba Ba Pd Pd Ba", "substrate_atoms": 40, "positions_from_the_learned_potential_A": [[2.3, 3.73, 7.78], [4.61, 5.04, 6.97], [4.61, 12.99, 9.39], [2.3, 1.58, 9.52], [2.31, 3.26, 11.78], [0.0, 4.9, 11.78], [0.0, 6.53, 14.09], [2.31, 1.63, 14.09], [2.31, 3.26, 16.4], [0.0, 4.9, 16.4], [0.0, 0.0, 18.71], [2.31, 1.63, 18.71], [2.31, 3.26, 21.01], [0.0, 4.9, 21.01], [0.0, 0.0, 23.32], [2.31, 1.63, 23.32], [2.63, 3.27, 25.59], [0.33, 4.92, 25.63], [2.82, 9.84, 28.14], [2.79, 1.8, 28.07], [2.3, 10.26, 7.78], [4.61, 11.57, 6.97], [4.61, 6.46, 9.39], [2.3, 8.11, 9.52], [2.31, 9.79, 11.78], [0.0, 11.42, 11.78], [0.0, 13.05, 14.09], [2.31, 8.16, 14.09], [2.31, 9.79, 16.4], [0.0, 11.42, 16.4], [0.0, 6.53, 18.71], [2.31, 8.16, 18.71], [2.31, 9.79, 21.01], [0.0, 11.42, 21.01], [0.0, 6.53, 23.32], [2.31, 8.16, 23.32], [1.79, 9.9, 25.48], [4.2, 11.6, 25.74], [0.7, 7.58, 26.87], [2.91, 6.46, 28.68], [2.86, 1.86, 39.11], [0.55, 12.74, 38.13], [2.85, 12.74, 36.61], [0.54, 1.86, 35.77], [2.85, 12.81, 33.03], [0.53, 1.86, 32.28], [2.84, 1.86, 30.79], [0.54, 4.0, 29.39], [2.86, 6.21, 39.11], [0.55, 4.03, 38.13], [2.85, 4.04, 36.61], [0.54, 6.21, 35.77], [2.85, 3.92, 33.14], [0.52, 6.24, 32.74], [2.81, 6.23, 31.32], [0.57, 8.37, 30.27], [2.86, 10.56, 39.11], [0.55, 8.38, 38.13], [2.85, 8.39, 36.61], [0.54, 10.56, 35.77], [2.86, 8.55, 33.36], [0.54, 10.7, 32.38], [2.85, 10.6, 30.74], [0.46, 12.6, 29.2]], "relaxed_positions_A": [[2.3, 3.73, 7.78], [4.61, 5.04, 6.97], [4.61, 12.99, 9.39], [2.3, 1.58, 9.52], [2.31, 3.26, 11.78], [0.0, 4.9, 11.78], [0.0, 6.53, 14.09], [2.31, 1.63, 14.09], [2.31, 3.26, 16.4], [0.0, 4.9, 16.4], [0.0, 0.0, 18.71], [2.31, 1.63, 18.71], [2.31, 3.26, 21.01], [0.0, 4.9, 21.01], [0.0, 0.0, 23.32], [2.31, 1.63, 23.32], [2.63, 3.27, 25.62], [0.33, 4.92, 25.62], [2.88, 9.83, 28.11], [2.81, 1.75, 28.07], [2.3, 10.26, 7.78], [4.61, 11.57, 6.97], [4.61, 6.46, 9.39], [2.3, 8.11, 9.52], [2.31, 9.79, 11.78], [0.0, 11.42, 11.78], [0.0, 13.05, 14.09], [2.31, 8.16, 14.09], [2.31, 9.79, 16.4], [0.0, 11.42, 16.4], [0.0, 6.53, 18.71], [2.31, 8.16, 18.71], [2.31, 9.79, 21.01], [0.0, 11.42, 21.01], [0.0, 6.53, 23.32], [2.31, 8.16, 23.32], [1.75, 9.91, 25.48], [4.15, 11.61, 25.72], [0.69, 7.59, 26.88], [2.92, 6.43, 28.65], [2.86, 1.89, 39.16], [0.55, 12.76, 38.18], [2.86, 12.77, 36.66], [0.55, 1.89, 35.82], [2.85, 12.76, 33.11], [0.55, 1.82, 32.22], [2.86, 1.84, 30.79], [0.54, 3.99, 29.43], [2.86, 6.24, 39.16], [0.55, 4.06, 38.18], [2.86, 4.07, 36.66], [0.55, 6.24, 35.82], [2.86, 3.93, 33.2], [0.52, 6.2, 32.67], [2.82, 6.21, 31.28], [0.59, 8.38, 30.26], [2.86, 10.59, 39.16], [0.55, 8.41, 38.18], [2.86, 8.42, 36.66], [0.55, 10.59, 35.82], [2.86, 8.51, 33.39], [0.56, 10.68, 32.39], [2.88, 10.58, 30.72], [0.5, 12.59, 29.32]], "largest_force_eV_per_A": 0.026}, "notes_on_the_results": {"known_limit": "The crystals have begun to react or mix, which the values include, where atoms have lost at least half of their shortest bonds to their own crystal and are bonded to the other: 1 Te of CdTe (from Cd to Pd). Against measurements of liquid metals on crystals with a gap, this method's works of separation did worse than predicting no change. They are those of ideal, clean faces, and can be many times the measured ones, above all on diamond, SiC and nitrides. Our DFT code often warns that a k-mesh, which is shifted off Γ, lacks the crystal's symmetry. For 107 bulk crystals with that warning, the HSE06 gaps were within 0.1 eV of VASP's. Its effect on the slabs is untested.", "warnings": ["The Fermi level has reached r²SCAN's own conduction band, whose carriers hold it back, so the barriers are less sure. The edges are read just behind the relaxed atoms.", "The interface has rearranged, moving an atom of Cd in CdTe by 3.7 Å. The work includes that, and another search could end elsewhere."]}, "run_times": ["structure search with the learned potential PET-MAD and D3 (64 atoms): 96 s on 16 vCPUs (AMD EPYC).", "r²SCAN+rVV10 potentials and edges of a bulk crystal in our DFT code (2 atoms): 4 s on 16 vCPUs (AMD EPYC).", "HSE06 band edges of a bulk crystal in our DFT code (2 atoms): 9 s on 16 vCPUs (AMD EPYC).", "r²SCAN+rVV10 relaxation of a slab in our DFT code, 2 runs (40 to 64 atoms): 32 to 274 s each on 16 vCPUs (AMD EPYC).", "r²SCAN+rVV10 single point of a slab in our DFT code, 2 runs (40 to 64 atoms): 73 to 249 s each on 16 vCPUs (AMD EPYC).", "r²SCAN+rVV10 relaxation of a slab in our DFT code (24 atoms): 37 s on 16 vCPUs (AMD EPYC).", "r²SCAN+rVV10 single point of a slab in our DFT code (24 atoms): 86 s on 16 vCPUs (AMD EPYC)."]}